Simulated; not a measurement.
{"series": "Ordered monolayers: R = phenyl; bare W(110); 4.04 molecules per nm²", "what_changes": "the head", "about": "These values are gathered from the members' own records, and the series may have further members that aren't given here. A pair of members is compared in the methods that have both. The methods disagree on it if two put it in opposite orders, each by more than any stated margin, and it's otherwise too close to tell if one is within that margin. Signs are counted likewise. A percentage is null where the mean size is within the margin. Agreement between methods doesn't show that they're right.", "quantities": [{"quantity": "the energy of the equation, per molecule, in eV", "members": [{"member": "R–COOH → RCOO* + ½ H₂", "note": "This layer is overcrowded: in rev-vdW-DF2 that of 3.54 per nm², at -3.17 eV a molecule, is lower even per area. A ring has leant over, and binds the metal through its own carbons, so its values are unlike an upright layer's, which in BEEF-vdW is often the lower.", "rev-vdW-DF2": -2.62, "r²SCAN+rVV10": -2.87, "optB88-vdW": -2.57, "BEEF-vdW": -1.74}, {"member": "R–C≡CH → RCC* + ½ H₂", "rev-vdW-DF2": -4.04, "r²SCAN+rVV10": -4.4, "optB88-vdW": -3.94, "BEEF-vdW": -3.53}, {"member": "R–NH₂ → RNH₂*", "note": "Not every molecule has a bond to the face, going by distances. A ring has leant over, and binds the metal through its own carbons, so its values are unlike an upright layer's, which in BEEF-vdW is often the lower.", "rev-vdW-DF2": -1.94, "r²SCAN+rVV10": -2.13, "optB88-vdW": -1.87, "BEEF-vdW": -1.33}, {"member": "R–OH → RO* + ½ H₂", "note": "A ring has leant over, and binds the metal through its own carbons, so its values are unlike an upright layer's, which in BEEF-vdW is often the lower.", "rev-vdW-DF2": -2.24, "r²SCAN+rVV10": -2.43, "optB88-vdW": -2.21, "BEEF-vdW": -1.58}, {"member": "R–PO(OH)₂ → RPO₃* + H₂", "rev-vdW-DF2": -3.76, "r²SCAN+rVV10": -3.96, "optB88-vdW": -4.0, "BEEF-vdW": -3.34}, {"member": "R–PO(OH)₂ → RPO₃H* + ½ H₂", "note": "A ring has leant over, and binds the metal through its own carbons, so its values are unlike an upright layer's, which in BEEF-vdW is often the lower. A proton has passed between the cell's heads, which hold 0 and 2 acidic H, so the equation gives only their average form.", "rev-vdW-DF2": -3.22, "r²SCAN+rVV10": -3.52, "optB88-vdW": -3.22, "BEEF-vdW": -2.19}, {"member": "R–SH → RS* + ½ H₂", "note": "This layer is overcrowded: in rev-vdW-DF2 that of 3.54 per nm², at -3.34 eV a molecule, is lower even per area. A ring has leant over, and binds the metal through its own carbons, so its values are unlike an upright layer's, which in BEEF-vdW is often the lower.", "rev-vdW-DF2": -2.78, "r²SCAN+rVV10": -3.0, "BEEF-vdW": -2.06}, {"member": "R–SO₃H → RSO₃* + ½ H₂", "rev-vdW-DF2": -2.79, "r²SCAN+rVV10": -3.02, "optB88-vdW": -2.99, "BEEF-vdW": -2.37}]}, {"quantity": "the change of work function, in eV"}]}